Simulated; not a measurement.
{"formula": "Cs2S2O7", "space_group": "C2/c", "property": "Bader charges", "method": {"name": "r²SCAN, with Bader's analysis of the density", "program": "our DFT code", "known_error": "In our tests on over 100 crystals, our DFT code's and VASP's mean charges of an element differed by 0.01 e in the median, and by about 0.3 e at most, in perchlorates, where our DFT code's match a calculation with all the electrons."}, "notes": ["Sites are numbered by element in the order of the structure's list, and are given only where an element's atoms differ by 0.05 e or more.", "A Bader charge is not an oxidation state: in a salt it's usually smaller, and in an alloy it also counts how the atoms share the space.", "Our own script averages the atoms' charges, and gives any maximum of the density on a bond between two like atoms of a non-metal or metalloid to those atoms.", "The remaining notes are on the crystal's structure and ground state.", "The gap in r²SCAN is typically 20 to 30% too narrow, by our tests."], "structure": {"cell": {"a": 13.516, "b": 7.917, "c": 7.995, "beta": 90.56}, "sites": [["Cs", "8f", 0.144, 0.1609, 0.3313], ["S", "8f", 0.0946, 0.312, 0.8397], ["O", "4e", 0, 0.5895, 0.25], ["O", "8f", 0.0538, 0.2093, 0.9726], ["O", "8f", 0.1401, 0.2118, 0.7088], ["O", "8f", 0.1539, 0.4537, 0.895]], "relaxed_in": "r²SCAN", "starting_structure": "a guess, made by putting other elements into another crystal's structure, and relaxing or resizing it with learned potentials"}, "values": {"mean_charges_e": {"Cs": 0.93, "S": 3.96, "O": -1.4}, "charges_of_unlike_sites_e": {"O1": -1.27, "O2": -1.42, "O3": -1.43, "O4": -1.41}, "mean_basin_volumes_Å3": {"Cs": 37.0, "S": 4.0, "O": 18.4}}, "ground_state": {"method": "r²SCAN", "program": "our DFT code", "energy_above_hull_meV_per_atom": 0, "magnetic_order": "none"}, "run_times": {"this_property": ["Our DFT code, r²SCAN single point with Bader charges (22 atoms, 90 k-points): 11 s on 16 vCPUs (AMD EPYC)."]}}